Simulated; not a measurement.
{"reaction": "Ru(CO)4 + HBr → RuHBr(CO)4", "what": "Oxidative addition in the gas: the metal inserts into the Br–H bond of HBr.", "about": "One reaction of two uncharged molecules in the gas. The first is a precursor for atomic layer or chemical vapour deposition, a fragment of one or the product of its earlier exchanges, and the other a co-reactant, etchant, by-product or radical that it may meet. Such reactions run where doses overlap, and are only analogues of those on a surface. The reaction was listed by rule, so the same pair may react faster in another way, and its molecules may never have been made. Each is taken as a monomer, though some, such as BH3 and many of Al's, dimerise. Formulas show which atoms are joined, and no multiple bonds.", "method": {"program": "PySCF 2.15.1, in Gaussian basis sets with density fitting. Elements beyond Kr have scalar-relativistic core potentials, and lighter ones no relativity.", "search": "The learned potential OrbMol-v2 searched each molecule's shapes, conformers and spins. It sought the path from random guesses with the bonds half made, and by drawing the free molecules together, and followed each saddle down on both sides. Isomers of one complex are taken to interconvert freely.", "structures": "The lowest few forms of each molecule and the lowest path's saddles were relaxed in ωB97X-D3(BJ), in def2-TZVP with def2-SVP on C and H. So were that path's intermediates, and the reactants' complex and the deepest one where the potential binds them by over 34 kJ/mol, in one whole spin. That functional also gave the harmonic vibrations (by finite differences), the dipoles, the Mayer bond orders and the Hirshfeld charges, whose free atoms are spherical, spin-restricted Hartree–Fock ones. A structure that is marked as repeated is ωB97X-V's instead, as are its vibrations.", "energies": "Single points on those structures in def2-TZVPD, with no counterpoise correction. ωB97M-V is the main method, and each molecule has the spin that is lowest in it. Open shells are unrestricted, and so is a singlet saddle, pair's complex or molecule with a partly filled d shell, where ωB97X-D3(BJ) finds that lower. Those states were tested for stability only in that functional, from which the others start. The d⁰ molecules of Cr, Ru and Os were tested too, unless a doubt says otherwise, but are taken as open shells only where all four functionals prefer that by 8 kJ/mol or more, since exact exchange favours it. Other singlet molecules are restricted and untested. r²SCAN has no exact exchange, and usually puts barriers too low. Spin–orbit coupling is left out, but for the levels of free O, OH and halogen atoms, which are from separate first-order PBE0 runs in our DFT code.", "CCSD(T)": "On restricted Hartree–Fock orbitals with a frozen core, in def2-TZVPP, plus MP2's change on going to def2-QZVPP. It isn't extrapolated to a complete basis. Transition metals' outer s and p shells, and the d shells of Ga to Br and In to I, are correlated in these valence bases with no counterpoise correction, which overbinds their saddles and complexes (by up to 26 kJ/mol, or 39%, in a few tests in MP2).", "thermal_terms": "Ideal gases at 1 bar, of rigid rotors with unscaled harmonic vibrations, each in one conformer. The entropy of modes under about 100 cm⁻¹ is damped by Grimme's formula. All the methods share these terms.", "rates": "Transition-state theory from the free reactants over each saddle, with Eckart's tunnelling. That is in series with their meeting, as hard spheres 5 Å across, and with the products' parting, by detailed balance with such a meeting (or for a single product, with its falling apart at kT/h). They're forward rates, in the limit of high pressure, with any complex in a steady state. An error of 10 kJ/mol changes one eightfold at 300 °C. The shared entropies' error can be tenfold too, and isn't in the spread."}, "known_errors": ["Against measurements on small molecules, ωB97M-V missed three of our five marks. Its reaction enthalpies are off by 7 kJ/mol on average (8%) in 27 cases with no transition metal, which passed, and by 20 (24%) in 14 with one, which missed. Its 16 rates of abstraction are off threefold on average, which passed. Its 12 other rates are off twentyfold, and their changes between like cases by 106%, which missed. The worst are its only two of transition metals: Ti(NMe2)4 with NH3 is ten million times too slow, for no known reason, and Fe(CO)4 with H2, which changes spin, 20,000 times too fast. Its 20 activation energies are off by 7 kJ/mol (42%), which missed. In that order CCSD(T), which lacks that Ti case, is off by 6%, 16%, elevenfold, eightfold and 21%. Four more cases have no calculated rate. Nearly all the rates are of silanes and germanes, and none is of Mo, W, Ru, Rh or Ir, nor of an exchange between centres, a silylation, an addition to an oxo or a transfer of O.", "In 47 random cases with a rate, most of them small, a separate search from other random starts gave one over ten times higher in 1 (2%), by 300,000 times, and over ten times lower in 2.", "DFT refines only the potential's lowest saddle for a stage, unless that fails. "], "molecules": {"Ru(CO)4": {"spin": "singlet", "charges_e": ["Ru +0.13"], "dipole_D": 1.3, "symmetry_number": 2}, "HBr": {"spin": "singlet", "reacting_bonds": ["Br–H 1.42 Å, order 0.99"], "charges_e": ["Br -0.10"], "dipole_D": 0.95, "symmetry_number": 1}, "RuHBr(CO)4": {"spin": "singlet", "reacting_bonds": ["Ru–Br 2.53 Å, order 0.79", "Ru–H 1.61 Å, order 0.84"], "charges_e": ["Ru +0.23"], "dipole_D": 4.11, "symmetry_number": 1}}, "the_parted_bond_in_the_product": "Br–H 2.93 Å, order 0.00", "reaction_enthalpy_at_298_K_kJ_mol": {"ωB97M-V": -173.6, "PW6B95-D3(BJ)": -146.1, "PBE0-D3(BJ)": -150.6, "r²SCAN-D4": -150.8, "CCSD(T)": -162.3, "range": "27.5 kJ/mol, 18% of their mean size", "signs": "agree"}, "of_which_zero_point_kJ_mol": 11.4, "reaction_entropy_at_298_K_J_mol_K": -150.8, "ωB97M-V_reaction_free_energy_at_1_bar_kJ_mol": {"100 °C": -117.0, "200 °C": -101.6, "300 °C": -86.1, "400 °C": -70.8}, "paths": [{"whole_spin": "singlet", "tries": 64, "path": "The lowest found. A lower one may exist.", "stages": [{"repeated": "So it was repeated in ωB97X-V, which gave any structure and vibrations here.", "no_barrier": "On the potential the free reactants can fall together into the product with no barrier. ωB97X-V single points at 19 places on that approach, from +12 to -183 kJ/mol over those molecules in their lowest spins (with the zero of the first run), show none over 4 kJ/mol, though one between two of them wouldn't show, and that functional and basis tend to bind more than ωB97M-V does."}], "lowest_complexes_found": [{"what": "the reactants' complex", "enthalpy_over_the_free_reactants_at_298_K_kJ_mol": {"ωB97M-V": -33.9, "PW6B95-D3(BJ)": -24.1, "PBE0-D3(BJ)": -32.9, "r²SCAN-D4": -31.2, "range": "9.8 kJ/mol, 32% of their mean size", "signs": "agree"}, "entropy_at_298_K_J_mol_K": -131.4, "parting": ["Br–H 1.43 Å, order 0.95"], "forming": ["Ru–Br 2.66 Å, order 0.43", "Ru–H 3.31 Å, order 0.00"], "charge_on_the_first_reactants_atoms_e": -0.16}]}], "rates": {"no_saddle": "The methods enter only by the reaction's free energy, so their agreement says nothing of the rate's error.", "°C": [100, 200, 300, 400], "log10_rate_constant_cm3_per_molecule_and_s": {"hard spheres": [-9.5, -9.5, -9.4, -9.4]}, "ωB97M-V_log10_chance_per_collision": [0.0, 0.0, 0.0, 0.0], "ωB97M-V_limited_at_300_°C_by": "the reactants' meeting, so this is only a ceiling, and the need to line up can make the real rate far lower"}, "doubts": ["A single product has to lose its energy in collisions, so at a reactor's low pressure the rate can be far lower, or the product may fall apart in another way."], "run_times": ["search over shapes, conformers and spins, with the learned potential OrbMol-v2, 3 runs (2 to 11 atoms): 14 to 49 s each on 4 vCPUs (AMD EPYC, Intel Xeon).", "ωB97X-D3(BJ) relaxations and vibrations, and single points in four functionals, in PySCF, 2 runs (9 to 11 atoms): 677 to 2,838 s each on 8 vCPUs (AMD EPYC).", "ωB97X-D3(BJ) relaxations and vibrations, and single points in four functionals, in PySCF (2 atoms): 10 s on 4 vCPUs (AMD EPYC).", "search for a reaction's path, with the learned potential OrbMol-v2 (11 atoms): 292 s on 16 vCPUs (AMD EPYC).", "ωB97X-D3(BJ) single points along a path, and a saddle search from its top, in PySCF (11 atoms): 4,803 s on 8 vCPUs (AMD EPYC).", "ωB97X-V single points along a path, in PySCF (11 atoms): 1,277 s on 32 vCPUs (AMD EPYC).", "ωB97X-D3(BJ) relaxation of a complex, its vibrations, and single points in four functionals, in PySCF (11 atoms): 2,806 s on 8 vCPUs (AMD EPYC).", "CCSD(T) in a triple-zeta basis, and MP2 in that and a quadruple-zeta one, in PySCF (9 atoms): 1,792 s on 16 vCPUs (AMD EPYC).", "CCSD(T) in a triple-zeta basis, and MP2 in that and a quadruple-zeta one, in PySCF (2 atoms): 6 s on 4 vCPUs (AMD EPYC).", "CCSD(T) in a triple-zeta basis, and MP2 in that and a quadruple-zeta one, in PySCF (11 atoms): 4,066 s on 32 vCPUs (AMD EPYC)."]}